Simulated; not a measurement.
{"formula": "Sr2Ni4Ga3Si", "space_group": "P-4m2", "property": "Bader charges", "method": {"name": "r²SCAN, with Bader's analysis of the density", "program": "our DFT code", "known_error": "In our tests on over 100 crystals, our DFT code's and VASP's mean charges of an element differed by 0.01 e in the median, and by about 0.3 e at most, in perchlorates, where our DFT code's match a calculation with all the electrons."}, "notes": ["Sites are numbered by element in the order of the structure's list, and are given only where an element's atoms differ by 0.05 e or more.", "A Bader charge is not an oxidation state: in a salt it's usually smaller, and in an alloy it also counts how the atoms share the space.", "Our own script averages the atoms' charges, and gives any maximum of the density on a bond between two like atoms of a non-metal or metalloid to those atoms.", "Electrons between the atoms, as in an electride, count as an atom's unless the density has a maximum there."], "structure": {"cell": {"a": 4.212, "c": 9.738}, "sites": [["Sr", "2g", 0, 0.5, 0.2471], ["Ni", "1a", 0, 0, 0], ["Ni", "1b", 0.5, 0.5, 0], ["Ni", "2g", 0, 0.5, 0.6176], ["Ga", "1c", 0.5, 0.5, 0.5], ["Ga", "2g", 0, 0.5, 0.8817], ["Si", "1d", 0, 0, 0.5]], "relaxed_in": "r²SCAN", "starting_structure": "a guess, made by putting other elements into a known structure and scaling its cell"}, "values": {"mean_charges_e": {"Sr": 1.36, "Ni": -0.58, "Ga": -0.08, "Si": -0.17}, "charges_of_unlike_sites_e": {"Ni1": -0.47, "Ni2": -0.47, "Ni3": -0.68, "Ga1": 0.09, "Ga2": -0.16}, "mean_basin_volumes_Å3": {"Sr": 17.3, "Ni": 16.8, "Ga": 17.6, "Si": 18.2}}, "ground_state": {"method": "r²SCAN", "program": "our DFT code", "energy_above_hull_meV_per_atom": 104, "magnetic_order": "none"}, "run_times": {"this_property": ["Our DFT code, r²SCAN single point with Bader charges (10 atoms, 576 k-points): 1.7 min on 4 vCPUs (Intel Xeon)."]}}